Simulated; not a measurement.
{"formula": "Mg15ZnO16", "space_group": "P4/mmm", "property": "lattice thermal conductivity", "of": {"temperature_K": 300}, "method": {"name": "the phonons' Boltzmann equation with three-phonon, four-phonon and isotope scattering, and wave-like tunnelling between branches, on forces from r²SCAN", "program": "The DFT code, phono3py 4.13 and FourPhonon 1.3, with our own scripts for the force constants", "known_error": "In our test of r²SCAN near 300 K on 44 crystals that are bonded in three dimensions, it lay typically 13% above single crystals' measured values and 50% above polycrystals', and one in ten was off by a factor of 2."}, "notes": ["Mg and Zn are ordered here on sites with like surroundings, over which a real sample may mix them at random. The conductivity is the ordered model's. Scattering by disorder is left out, so the disordered alloy's may be several times lower, above all where it mixes unlike masses.", "The conductivity is a mean over directions, for the perfect lattice as it is at 0 K, whether or not that survives to this temperature.", "The force constants were fitted to the forces in 46 randomly displaced supercells, with Born charges found by perturbation theory with r²SCAN.", "The strongest bonds set the cubic forces' share, which says little of a loosely held atom.", "The carriers' medians are weighted by the heat that each mode carries, and that of the free path needn't be the product of the other two. These medians follow whichever modes still carry the heat, so more scattering can raise them.", "Branches are counted from the lowest at each wavevector.", "The phonons' mesh has 125 wavevectors, and a listed mode's share of the heat is that of all its equivalent wavevectors together. The modes nearest Γ also stand for the longer waves that the mesh misses, so their shares, and those of the lowest frequencies, depend on the mesh.", "Tunnelling between branches is in the conductivity, and is left out of the shares of the heat and of the medians.", "The grains' walls are taken to scatter every phonon. The values by axis within one grain have the bulk crystal's tunnelling.", "This cell is nearly made up of copies of a smaller one, whose branches it folds together, so tunnelling's share isn't settled. In our test, on structures that a learned potential relaxed and with its forces, practically pure MgO, Si and AlN in cells of 16 to 64 atoms got 11 to 25% less conductivity than in their own cells, and up to 22% of it counted as tunnelling, against under 1%.", "An element's sites are numbered in the order in which the structure lists them.", "Wavevectors q are in the reciprocal axes of the conventional cell.", "The remaining notes are on the crystal's structure and ground state.", "The gap in r²SCAN is typically 20 to 30% too narrow, by our tests."], "structure": {"cell": {"a": 5.952, "c": 8.418}, "sites": [["Mg", "1a", 0, 0, 0], ["Mg", "1b", 0, 0, 0.5], ["Mg", "1c", 0.5, 0.5, 0], ["Mg", "2e", 0, 0.5, 0.5], ["Mg", "2f", 0, 0.5, 0], ["Mg", "8r", 0.25, 0.25, 0.2501], ["Zn", "1d", 0.5, 0.5, 0.5], ["O", "2g", 0, 0, 0.2497], ["O", "2h", 0.5, 0.5, 0.2471], ["O", "4i", 0, 0.5, 0.2504], ["O", "4j", 0.2499, 0.2499, 0], ["O", "4k", 0.2473, 0.2473, 0.5]], "relaxed_in": "r²SCAN", "starting_structure": "a guess, made by putting other elements into another crystal's structure, and relaxing or resizing it with learned potentials"}, "values": {"conductivity_W_per_m_K": 26, "conductivity_by_axis_W_per_m_K": {"a": 24, "b": 24, "c": 29}, "isotopically_pure_conductivity_W_per_m_K": 27, "conductivity_in_100_nm_grains_W_per_m_K": 14, "conductivity_by_axis_within_one_100_nm_grain_W_per_m_K": {"a": 14, "b": 14, "c": 13}, "frequency_below_which_heat_is_carried_in_100_nm_grains_cm-1": {"50%": 233, "90%": 437}, "percent_of_heat_by_the_lowest_three_branches_in_100_nm_grains": 39, "lattice_thermal_diffusivity_mm2_per_s": 7.8, "isochoric_heat_capacity_MJ_per_m3_K": 3.3, "heat_carriers": {"median_free_path_nm": 88, "median_speed_km_per_s": 5.5, "median_lifetime_ps": 12, "percent_of_heat_capacity_that_carries_half_the_heat": 0.38}, "frequency_below_which_heat_is_carried_cm-1": {"50%": 105, "90%": 372}, "percent_of_heat_by_frequency_cm-1": {"0 to 50": 19, "50 to 100": 30, "100 to 150": 19, "150 to 200": 2, "200 to 250": 6, "250 to 300": 6, "300 to 350": 7, "350 to 400": 4, "400 to 450": 3, "over 450": 4}, "percent_of_heat_by_branch": {"1": 20, "2": 38, "3": 10, "4": 1, "5": 1, "6": 0, "7 to 96": 30}, "modes_that_carry_the_most_heat": [{"branch": 2, "at": "q = (1/5, 0, 0)", "equivalent_wavevectors": 4, "frequency_cm-1": 70, "speed_km_per_s": 6.1, "lifetime_ps": 94, "percent_of_heat": 14.1}, {"branch": 1, "at": "q = (0, 0, 1/5)", "equivalent_wavevectors": 2, "frequency_cm-1": 50, "speed_km_per_s": 6.1, "lifetime_ps": 210, "percent_of_heat": 9.4}, {"branch": 2, "at": "q = (0, 0, 1/5)", "equivalent_wavevectors": 2, "frequency_cm-1": 50, "speed_km_per_s": 6.1, "lifetime_ps": 210, "percent_of_heat": 9.4}, {"branch": 3, "at": "q = (1/5, 0, 0)", "equivalent_wavevectors": 4, "frequency_cm-1": 105, "speed_km_per_s": 8.8, "lifetime_ps": 13, "percent_of_heat": 3.9}, {"branch": 2, "at": "q = (1/5, 1/5, 1/5)", "equivalent_wavevectors": 8, "frequency_cm-1": 108, "speed_km_per_s": 5.5, "lifetime_ps": 23, "percent_of_heat": 3.9}, {"branch": 3, "at": "q = (1/5, 0, 1/5)", "equivalent_wavevectors": 8, "frequency_cm-1": 130, "speed_km_per_s": 8.2, "lifetime_ps": 9.1, "percent_of_heat": 3.7}, {"branch": 2, "at": "q = (1/5, 1/5, 0)", "equivalent_wavevectors": 4, "frequency_cm-1": 96, "speed_km_per_s": 5.5, "lifetime_ps": 37, "percent_of_heat": 3.5}, {"branch": 1, "at": "q = (1/5, 1/5, 0)", "equivalent_wavevectors": 4, "frequency_cm-1": 96, "speed_km_per_s": 5.5, "lifetime_ps": 37, "percent_of_heat": 3.5}], "heat_capacity_weighted_anharmonic_linewidth_percent_of_frequency": 0.89, "cubic_forces_at_classical_thermal_displacements_percent_of_harmonic": 12, "four_phonon_percent_of_heat_carrying_phonons_scattering": 6, "tunnelling_percent_of_conductivity": null}, "ground_state": {"method": "r²SCAN", "program": "dft", "energy_above_hull_meV_per_atom": 6, "magnetic_order": "none"}, "notes_on_the_results": {"notes": ["The conductivity would be 7% higher without four-phonon scattering, and unchanged in the relaxation-time approximation.", "Our own correction for the longest sound waves, which phono3py's mesh samples poorly, gives 17% of the conductivity.", "Tunnelling isn't calculated again for the mean values without four-phonon scattering, with one isotope of each element and in grains, but is held at 2.4 W/(m K).", "By the fitted force constants, the lowest optical mode at Γ is 165 cm⁻¹, moving the atoms mostly perpendicular to c, with 77% of its kinetic energy on Zn and 16% on Mg; and the lowest mode of the waves that double the cell, at Z, is 114 cm⁻¹, moving the atoms mostly perpendicular to c, with 38% of its kinetic energy on Mg (20% on Mg6 and 12% on Mg4), 37% on Zn and 25% on O (14% on O5).", "A separate calculation of its harmonic spectrum, by frozen waves, found no imaginary mode at its own wavevectors."]}, "run_times": {"this_property": ["Drawing of randomly displaced supercells: 3 s on 4 vCPUs (AMD EPYC).", "r²SCAN single point, 50 runs: from 8 s (128 atoms, 2 k-points) to 34 s (160 atoms, 6 k-points) on 16 vCPUs (AMD EPYC), summing to 14 min.", "r²SCAN DFPT permittivity and Born charges with their ground state (32 atoms, 36 k-points, further k-points of its own for the field's response): 14 s on 16 vCPUs (AMD EPYC).", "phono3py and FourPhonon, phonon Boltzmann transport with three-phonon scattering and randomly sampled four-phonon processes, after a fit of force constants to given forces (32 atoms, 125 three-phonon q-points): 2.8 min on 16 vCPUs (Intel Xeon).", "Together these used 4.5 vCPU-hours."]}}